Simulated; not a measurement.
{"material": "Fm-3m LaH₂(111) on P-3c1 Mg₄Nb₂O₉(0001)", "family": "metals on semiconductors and insulators", "design": {"substrate": "Mg4Nb2O9", "film": "LaH2", "fit": 1}, "method": "One abrupt interface between two stoichiometric slabs in vacuum, at 0 K, with the film strained to the substrate. Indices are on the axes of each space group's standard setting. Each crystal was relaxed beforehand in r²SCAN+rVV10 in VASP. The learned potential PET-MAD ranked its faces and endings, and with D3 chose the arrangement, and but for magnetic metals and some other magnets set the film's thinning and inner displacements and each slab's far face, which DFT holds as they are. r²SCAN+rVV10 in our DFT code (PAW, 480 eV, dipole correction) relaxed up to 6 Å on each side of the interface, and the same atoms of each slab alone, for up to three pairs of endings. The values are those of the pair with the highest work of separation less the cost of its two cuts, which is the potential's less what the bare slabs gain in DFT. Band edges are those of the unstrained bulk crystals in HSE06, plus any spin–orbit shift from r²SCAN in VASP, lined up by the atoms' potentials in each slab's middle, and followed to the interface along any field there.", "check_against_measurements": {"summary": "The barriers were compared with published measurements on 249 pairs, whatever face was measured and with a pair's two barriers related by its measured gap, and were 0.45 eV off for electrons and 0.53 for holes (root mean square), with the largest misses on wide gaps. Their differences between two substrates under one metal beat predicting none, though for electrons only narrowly without the gaps of over 5 eV, but those between two metals on one substrate didn't: they were 0.44 eV off against 0.38, though 70% of those measured at 0.2 eV or more had the right sign. The works were compared with those of 62 pairs, mostly from liquid drops on ceramics or glass and then raised by 28% (the median by which the solid metals' calculated surface energies exceed their liquids' measured surface tensions), and were 0.76 J/m² too high on average, most of all on nitrides, SiC and diamond, and their differences were worse than predicting none (1.04 against 0.54 J/m²). The dipole is unchecked. Where two metals' barriers were calculated to differ by 0.65 eV or more, the measured difference was typically a third of that, so a ranking of metals is the calculation's, and may not hold in real contacts. The 25 electron barriers that were calculated at 0.6 eV or less, with 1.5 eV or more for holes, were 0.5 eV too low on average. About a fifth of the library was added after this comparison: most of its magnets, ordered alloys and semimetals, every crystal of over 24 atoms, and those with Pr, Nd or a noble gas. Eleven electron barriers with those metals, seven of them Cr's, were then 0.77 eV off, or 0.43 without Cr on BN, which was 2.2 eV too low. Three more were stopped unfinished.", "properties": {"electron barrier": {"bar": "missed, with an error in a change of substrate of 0.63 eV, against a bar of 0.40 and 1.31 for predicting no change", "least_change_taken_as_resolved": "0.65 eV"}, "hole barrier": {"bar": "missed, with an error in a change of substrate of 0.80 eV, against a bar of 0.40 and 1.71 for predicting no change", "least_change_taken_as_resolved": "0.8 eV"}}, "failed": {"a barrier's change between two metals on one substrate": "an error of 0.44 eV, against a bar of 0.40 and 0.38 for predicting no change", "work of separation": "an error in a change of 1.04 J/m², against a bar of 0.45 and 0.54 for predicting no change"}}, "known_limit": "Against measurements of liquid metals on crystals with a gap, this method's works of separation did worse than predicting no change. They are those of ideal, clean faces, and can be many times the measured ones, above all on diamond, SiC and nitrides.", "warnings": ["Only those faces of Mg₄Nb₂O₉ that have small cells were tried, so it may have one of lower energy.", "Nothing tests how far the two crystals would react in time, or whether this interface could be grown. Other faces, endings or oxygen contents can give very different values."], "caution": "Some of these results are doubtful; see the notes after them.", "substrate": {"formula": "Mg4Nb2O9", "space_group": "P-3c1", "lattice_lengths_A": [5.138, 5.138, 13.939], "face": "(0001)", "cells_in_the_ending": 1, "outer_planes_before_relaxing": "Mg, O₃ at 0.9 Å, Nb at 1.7 Å, Mg at 2.4 Å", "on_the_relaxed_bare_face": "each element's outermost atom lies at a depth of 0.0 Å for Mg, 0.5 Å for O and 1.2 Å for Nb", "hse06_gap_eV": 5.25, "r2scan_rvv10_gap_without_spin_orbit_coupling_eV": 4.14, "spin_orbit_coupling_included": true, "bare_ionisation_energy_eV": 7.5, "bare_electron_affinity_eV": 2.25}, "film": {"formula": "LaH2", "space_group": "Fm-3m", "lattice_lengths_A": [5.651, 5.651, 5.651], "face": "(111)", "cells_in_the_ending": 1, "outer_planes_before_relaxing": "H, La at 0.8 Å, H at 1.6 Å", "on_the_relaxed_bare_face": "each element's outermost atom lies at a depth of 0.0 Å for H and 1.0 Å for La", "note": "The lattice lengths are the unstrained crystal's, and the bare levels the strained film's.", "bare_work_function_eV": 2.75}, "fit": "7 cells of LaH₂(111) on 4 of Mg₄Nb₂O₉(0001), with [3-1-2] along [11-20], in 91.4 Å² and 264 atoms; the film is strained by −2.8% and −2.8% in the plane and +1.3% along its normal", "values": {"electron_barrier_eV": 1.58, "hole_barrier_eV": 3.67, "work_of_separation_J_per_m2": 1.64, "shortest_distance_across_A": 2.23, "interface_dipole_eV": -1.08}, "standard_errors": {}, "definitions": {"electron_barrier_eV": "The substrate's conduction edge less the Fermi level.", "hole_barrier_eV": "The Fermi level less the substrate's valence edge.", "work_of_separation_J_per_m2": "The energy to part the interface into two relaxed slabs, with the film still strained.", "shortest_distance_across_A": "The shortest distance between an atom of the substrate and one of the film.", "interface_dipole_eV": "How far joining raises the film's levels against the substrate's, from where a common vacuum level puts them."}, "search": ["the learned potential PET-MAD, with D3's dispersion, relaxed 32 placings, and has a work of separation of 1.04 J/m² for this one", "Mg₄Nb₂O₉ ends, before relaxing and in one cell of its face, in Mg, O₃ at 0.9 Å, Nb at 1.7 Å, Mg at 2.4 Å", "LaH₂ ends, before relaxing and in one cell of its face, in H, La at 0.8 Å, H at 1.6 Å"], "other_endings": [], "bonding": "shortest distance across 2.23 Å (La–O, the film's atom first); contacts within 1.17 times their covalent radii and 0.7 Å of both atoms' shortest: La–O 18.6 per nm² at 2.23–2.98 Å, La–Mg 1.1 per nm² at 3.07 Å", "structure": {"cell_A": [[10.276, 0.0, 0.0], [-5.138, 8.899, 0.0], [0.0, 0.0, 46.08]], "symbols": "Mg O O O Nb Mg O O O Mg Nb O O O Mg Mg O O O Nb Mg O O O Mg Nb O O O Mg Mg O O O Nb Mg O O O Mg Nb O O O Mg Mg O O O Nb Mg O O O Mg Nb O O O Mg Mg O O O Nb Mg O O O Mg Nb O O O Mg Mg O O O Nb Mg O O O Mg Nb O O O Mg Mg O O O Nb Mg O O O Mg Nb O O O Mg Mg O O O Nb Mg O O O Mg Nb O O O Mg Mg O O O Nb Mg O O O Mg Nb O O O Mg Mg O O O Nb Mg O O O Mg Nb O O O Mg Mg O O O Nb Mg O O O Mg Nb O O O Mg Mg O O O Nb Mg O O O Mg Nb O O O Mg H La H H La H H La H H La H H La H H La H H La H H La H H La H H La H H La H H La H H La H H La H H La H H La H H La H H La H H La H H La H H La H H La H H La H H La H H La H H La H H La H H La H", "substrate_atoms": 180, "positions_from_the_learned_potential_A": [[-0.0, 2.96, 6.85], [4.18, 1.39, 7.2], [1.68, 0.13, 7.2], [1.84, 2.92, 7.2], [5.14, 8.9, 8.01], [2.57, 1.48, 8.58], [-1.81, 3.15, 9.51], [0.74, 1.3, 9.51], [-1.51, 8.89, 9.51], [-0.0, 2.97, 10.38], [5.14, 8.9, 11.02], [1.6, 3.03, 11.83], [-0.85, 4.32, 11.83], [-0.75, 1.55, 11.83], [2.57, 1.48, 12.78], [-0.0, 2.97, 13.24], [0.97, 1.42, 14.19], [3.42, 0.13, 14.19], [3.32, 2.9, 14.19], [0.0, 0.0, 14.99], [2.57, 1.48, 15.68], [-0.75, 1.29, 16.49], [1.82, 3.16, 16.49], [1.49, 0.0, 16.49], [-0.0, 2.97, 17.31], [0.0, 0.0, 18.0], [-1.6, 3.03, 18.8], [0.85, 4.32, 18.8], [0.75, 1.55, 18.8], [2.57, 1.48, 19.75], [-0.0, 2.97, 20.21], [4.17, 1.42, 21.16], [1.72, 0.13, 21.16], [1.82, 2.9, 21.16], [5.14, 8.89, 21.99], [2.55, 1.47, 22.39], [8.4, 3.03, 23.59], [0.87, 1.31, 23.57], [3.59, 0.11, 23.56], [-0.04, 2.98, 24.47], [0.05, 0.01, 25.05], [1.64, 2.9, 25.76], [-0.96, 4.33, 25.85], [-0.82, 1.48, 25.88], [2.67, 1.47, 24.9], [-2.57, 7.41, 6.85], [1.61, 5.84, 7.2], [-0.89, 4.58, 7.2], [-0.73, 7.37, 7.2], [7.71, 4.45, 8.01], [-0.0, 5.93, 8.58], [-4.38, 7.6, 9.51], [-1.83, 5.75, 9.51], [1.06, 4.44, 9.51], [-2.57, 7.42, 10.38], [7.71, 4.45, 11.02], [-0.97, 7.48, 11.83], [-3.42, 8.77, 11.83], [-3.32, 6.0, 11.83], [-0.0, 5.93, 12.78], [-2.57, 7.42, 13.24], [-1.6, 5.87, 14.19], [0.85, 4.58, 14.19], [0.75, 7.35, 14.19], [-2.57, 4.45, 14.99], [-0.0, 5.93, 15.68], [6.96, 5.74, 16.49], [-0.75, 7.61, 16.49], [-1.08, 4.45, 16.49], [-2.57, 7.42, 17.31], [-2.57, 4.45, 18.0], [-4.17, 7.48, 18.8], [-1.72, 8.77, 18.8], [-1.82, 6.0, 18.8], [-0.0, 5.93, 19.75], [-2.57, 7.42, 20.21], [1.6, 5.87, 21.16], [-0.85, 4.58, 21.16], [-0.75, 7.35, 21.16], [7.69, 4.46, 21.96], [-0.01, 5.92, 22.61], [5.84, 7.61, 23.52], [-1.81, 5.75, 23.5], [1.03, 4.44, 23.49], [-2.55, 7.43, 24.45], [7.65, 4.55, 24.99], [-0.89, 7.52, 25.86], [-3.38, 8.9, 25.81], [-3.47, 6.05, 25.75], [0.03, 5.91, 26.38], [5.14, 2.96, 6.85], [9.32, 1.39, 7.2], [6.82, 0.13, 7.2], [6.98, 2.92, 7.2], [-0.0, 8.9, 8.01], [7.71, 1.48, 8.58], [3.32, 3.15, 9.51], [5.88, 1.3, 9.51], [3.63, 8.89, 9.51], [5.14, 2.97, 10.38], [0.0, 8.9, 11.02], [6.74, 3.03, 11.83], [4.28, 4.32, 11.83], [4.39, 1.55, 11.83], [7.71, 1.48, 12.78], [5.14, 2.97, 13.24], [6.11, 1.42, 14.19], [8.56, 0.13, 14.19], [8.45, 2.9, 14.19], [5.14, 0.0, 14.99], [7.71, 1.48, 15.68], [4.39, 1.29, 16.49], [6.96, 3.16, 16.49], [6.63, 0.0, 16.49], [5.14, 2.97, 17.31], [5.14, 0.0, 18.0], [3.54, 3.03, 18.8], [5.99, 4.32, 18.8], [5.88, 1.55, 18.8], [7.71, 1.48, 19.75], [5.14, 2.97, 20.21], [9.31, 1.42, 21.16], [6.85, 0.13, 21.16], [6.96, 2.9, 21.16], [0.01, 8.89, 21.97], [7.73, 1.49, 22.4], [3.26, 2.98, 23.49], [6.05, 1.31, 23.52], [8.74, 0.14, 23.55], [5.14, 2.97, 24.27], [0.09, 8.87, 25.0], [6.7, 3.09, 25.74], [4.2, 4.13, 25.71], [4.45, 1.52, 25.74], [7.72, 1.59, 24.94], [2.57, 7.41, 6.85], [6.75, 5.84, 7.2], [4.25, 4.58, 7.2], [4.41, 7.37, 7.2], [2.57, 4.45, 8.01], [5.14, 5.93, 8.58], [0.76, 7.6, 9.51], [3.31, 5.75, 9.51], [6.2, 4.44, 9.51], [2.57, 7.42, 10.38], [2.57, 4.45, 11.02], [4.17, 7.48, 11.83], [1.72, 8.77, 11.83], [1.82, 6.0, 11.83], [5.14, 5.93, 12.78], [2.57, 7.42, 13.24], [3.54, 5.87, 14.19], [5.99, 4.58, 14.19], [5.88, 7.35, 14.19], [2.57, 4.45, 14.99], [5.14, 5.93, 15.68], [1.82, 5.74, 16.49], [4.39, 7.61, 16.49], [4.06, 4.45, 16.49], [2.57, 7.42, 17.31], [2.57, 4.45, 18.0], [0.97, 7.48, 18.8], [3.42, 8.77, 18.8], [3.32, 6.0, 18.8], [5.14, 5.93, 19.75], [2.57, 7.42, 20.21], [6.74, 5.87, 21.16], [4.28, 4.58, 21.16], [4.39, 7.35, 21.16], [2.57, 4.46, 21.94], [5.13, 5.94, 22.59], [0.75, 7.58, 23.5], [3.35, 5.7, 23.51], [6.19, 4.48, 23.44], [2.6, 7.39, 24.4], [2.49, 4.38, 24.93], [4.13, 7.53, 25.8], [6.92, 0.01, 25.81], [1.9, 5.91, 25.86], [4.92, 5.84, 26.02], [6.78, 4.58, 39.23], [6.04, 6.7, 38.27], [4.57, 5.0, 37.47], [6.04, 6.7, 35.93], [4.58, 5.01, 35.03], [6.78, 4.58, 34.16], [4.57, 5.01, 32.59], [6.75, 4.56, 31.73], [6.04, 6.71, 31.0], [6.65, 4.48, 29.18], [6.22, 6.75, 28.72], [4.7, 5.27, 27.8], [3.11, 3.31, 39.23], [2.37, 5.43, 38.27], [0.9, 3.73, 37.47], [2.37, 5.43, 35.93], [0.91, 3.74, 35.03], [3.11, 3.31, 34.16], [0.9, 3.74, 32.59], [3.12, 3.3, 31.68], [2.37, 5.44, 30.96], [3.16, 3.29, 29.06], [2.35, 5.49, 28.64], [0.87, 3.86, 28.02], [6.04, 0.77, 39.23], [5.31, 2.89, 38.27], [3.84, 1.19, 37.47], [5.31, 2.89, 35.93], [3.84, 1.2, 35.03], [6.04, 0.77, 34.16], [3.84, 1.2, 32.59], [6.07, 0.8, 31.7], [5.29, 2.87, 30.7], [6.08, 0.85, 29.07], [5.28, 2.88, 27.88], [3.78, 1.23, 28.25], [-0.56, 2.04, 39.23], [-1.3, 4.16, 38.27], [7.51, 2.46, 37.47], [-1.3, 4.16, 35.93], [7.51, 2.47, 35.03], [-0.56, 2.04, 34.16], [7.51, 2.47, 32.59], [-0.55, 2.01, 31.71], [-1.3, 4.14, 30.98], [-0.56, 1.89, 29.18], [-1.3, 4.12, 28.65], [7.5, 2.38, 28.11], [-2.77, 8.4, 39.23], [1.64, 1.62, 38.27], [-4.97, 8.82, 37.47], [1.64, 1.62, 35.93], [-4.97, 8.83, 35.03], [-2.77, 8.4, 34.16], [-4.97, 8.82, 32.59], [-2.77, 8.43, 31.77], [1.63, 1.66, 30.68], [-2.82, 8.6, 29.32], [1.56, 1.67, 28.14], [-4.94, 8.75, 27.98], [0.17, 5.85, 39.23], [-0.56, 7.98, 38.27], [-2.03, 6.28, 37.47], [-0.57, 7.98, 35.93], [-2.03, 6.28, 35.03], [0.17, 5.86, 34.16], [-2.03, 6.28, 32.59], [0.17, 5.85, 31.8], [-0.56, 8.0, 31.01], [0.16, 5.85, 29.4], [-0.62, 7.97, 28.69], [-1.89, 6.21, 27.93], [3.84, 7.12, 39.23], [8.24, 0.35, 38.27], [1.64, 7.55, 37.47], [8.24, 0.35, 35.93], [1.64, 7.55, 35.03], [3.84, 7.13, 34.16], [1.64, 7.55, 32.59], [3.84, 7.15, 31.74], [8.23, 0.35, 30.67], [3.9, 7.21, 29.28], [8.24, 0.23, 28.09], [1.5, 7.49, 27.99]], "relaxed_positions_A": [[-0.0, 2.96, 6.85], [4.18, 1.39, 7.2], [1.68, 0.13, 7.2], [1.84, 2.92, 7.2], [5.14, 8.9, 8.01], [2.57, 1.48, 8.58], [-1.81, 3.15, 9.51], [0.74, 1.3, 9.51], [-1.51, 8.89, 9.51], [-0.0, 2.97, 10.38], [5.14, 8.9, 11.02], [1.6, 3.03, 11.83], [-0.85, 4.32, 11.83], [-0.75, 1.55, 11.83], [2.57, 1.48, 12.78], [0.0, 2.97, 13.24], [0.97, 1.42, 14.19], [3.42, 0.13, 14.19], [3.32, 2.9, 14.19], [0.0, 0.0, 14.99], [2.57, 1.48, 15.68], [-0.75, 1.29, 16.49], [1.82, 3.16, 16.49], [1.49, 0.0, 16.49], [0.0, 2.97, 17.31], [0.0, 0.0, 18.0], [-1.6, 3.03, 18.8], [0.85, 4.32, 18.8], [0.75, 1.55, 18.8], [2.57, 1.48, 19.75], [0.0, 2.97, 20.21], [4.17, 1.42, 21.16], [1.72, 0.13, 21.16], [1.82, 2.9, 21.16], [5.14, 8.9, 22.08], [2.57, 1.48, 22.35], [8.48, 2.9, 23.59], [0.96, 1.42, 23.61], [3.42, 0.11, 23.59], [0.01, 2.95, 24.55], [0.0, 0.0, 24.74], [1.69, 3.0, 25.84], [-0.83, 4.39, 25.68], [-0.81, 1.49, 25.94], [2.62, 1.46, 24.93], [-2.57, 7.41, 6.85], [1.61, 5.84, 7.2], [-0.89, 4.58, 7.2], [-0.73, 7.37, 7.2], [7.71, 4.45, 8.01], [-0.0, 5.93, 8.58], [-4.38, 7.6, 9.51], [-1.83, 5.75, 9.51], [1.06, 4.44, 9.51], [-2.57, 7.42, 10.38], [7.71, 4.45, 11.02], [-0.97, 7.48, 11.83], [-3.42, 8.77, 11.83], [-3.32, 6.0, 11.83], [0.0, 5.93, 12.78], [-2.57, 7.42, 13.24], [-1.6, 5.87, 14.19], [0.85, 4.58, 14.19], [0.75, 7.35, 14.19], [-2.57, 4.45, 14.99], [0.0, 5.93, 15.68], [6.96, 5.74, 16.49], [-0.75, 7.61, 16.49], [-1.08, 4.45, 16.49], [-2.57, 7.42, 17.31], [-2.57, 4.45, 18.0], [-4.17, 7.48, 18.8], [-1.72, 8.77, 18.8], [-1.82, 6.0, 18.8], [0.0, 5.93, 19.75], [-2.57, 7.42, 20.21], [1.6, 5.87, 21.16], [-0.85, 4.58, 21.16], [-0.75, 7.35, 21.16], [7.71, 4.45, 22.03], [0.0, 5.93, 22.34], [5.88, 7.36, 23.61], [-1.64, 5.88, 23.53], [0.88, 4.54, 23.54], [-2.58, 7.41, 24.53], [7.69, 4.46, 24.65], [-0.93, 7.42, 25.7], [-3.45, 8.86, 25.92], [-3.38, 5.94, 25.78], [0.0, 5.93, 24.88], [5.14, 2.96, 6.85], [9.32, 1.39, 7.2], [6.82, 0.13, 7.2], [6.98, 2.92, 7.2], [-0.0, 8.9, 8.01], [7.71, 1.48, 8.58], [3.32, 3.15, 9.51], [5.88, 1.3, 9.51], [3.63, 8.89, 9.51], [5.14, 2.97, 10.38], [0.0, 8.9, 11.02], [6.74, 3.03, 11.83], [4.28, 4.32, 11.83], [4.39, 1.55, 11.83], [7.71, 1.48, 12.78], [5.14, 2.97, 13.24], [6.11, 1.42, 14.19], [8.56, 0.13, 14.19], [8.45, 2.9, 14.19], [5.14, 0.0, 14.99], [7.71, 1.48, 15.68], [4.39, 1.29, 16.49], [6.96, 3.16, 16.49], [6.63, 0.0, 16.49], [5.14, 2.97, 17.31], [5.14, 0.0, 18.0], [3.54, 3.03, 18.8], [5.99, 4.32, 18.8], [5.88, 1.55, 18.8], [7.71, 1.48, 19.75], [5.14, 2.97, 20.21], [9.31, 1.42, 21.16], [6.85, 0.13, 21.16], [6.96, 2.9, 21.16], [0.0, 8.9, 22.04], [7.71, 1.48, 22.36], [3.36, 2.89, 23.6], [6.09, 1.46, 23.6], [8.56, 0.11, 23.63], [5.14, 2.97, 24.53], [0.02, 8.9, 24.68], [6.84, 3.04, 25.89], [4.23, 4.41, 25.95], [4.34, 1.44, 25.95], [7.7, 1.53, 24.95], [2.57, 7.41, 6.85], [6.75, 5.84, 7.2], [4.25, 4.58, 7.2], [4.41, 7.37, 7.2], [2.57, 4.45, 8.01], [5.14, 5.93, 8.58], [0.76, 7.6, 9.51], [3.31, 5.75, 9.51], [6.2, 4.44, 9.51], [2.57, 7.42, 10.38], [2.57, 4.45, 11.02], [4.17, 7.48, 11.83], [1.72, 8.77, 11.83], [1.82, 6.0, 11.83], [5.14, 5.93, 12.78], [2.57, 7.42, 13.24], [3.54, 5.87, 14.19], [5.99, 4.58, 14.19], [5.88, 7.35, 14.19], [2.57, 4.45, 14.99], [5.14, 5.93, 15.68], [1.82, 5.74, 16.49], [4.39, 7.61, 16.49], [4.06, 4.45, 16.49], [2.57, 7.42, 17.31], [2.57, 4.45, 18.0], [0.97, 7.48, 18.8], [3.42, 8.77, 18.8], [3.32, 6.0, 18.8], [5.14, 5.93, 19.75], [2.57, 7.42, 20.21], [6.74, 5.87, 21.16], [4.28, 4.58, 21.16], [4.39, 7.35, 21.16], [2.57, 4.45, 22.04], [5.13, 5.94, 22.36], [0.78, 7.38, 23.54], [3.52, 5.89, 23.6], [5.95, 4.54, 23.59], [2.57, 7.43, 24.57], [2.57, 4.43, 24.68], [4.28, 7.46, 25.96], [6.82, -0.04, 25.86], [1.75, 5.98, 25.73], [5.09, 5.91, 24.94], [6.78, 4.59, 38.54], [6.04, 6.71, 37.58], [4.58, 5.01, 36.78], [6.04, 6.71, 35.24], [4.58, 5.02, 34.34], [6.78, 4.6, 33.47], [4.57, 5.02, 31.89], [6.75, 4.6, 31.08], [6.08, 6.75, 30.21], [6.74, 4.64, 28.55], [6.08, 6.84, 27.76], [4.59, 4.99, 28.96], [3.11, 3.32, 38.54], [2.37, 5.44, 37.58], [0.91, 3.74, 36.78], [2.37, 5.44, 35.24], [0.91, 3.75, 34.34], [3.11, 3.32, 33.47], [0.9, 3.75, 31.89], [3.12, 3.31, 31.07], [2.36, 5.43, 30.24], [3.07, 3.26, 28.55], [2.46, 5.37, 27.8], [0.87, 3.76, 28.7], [6.04, 0.78, 38.54], [5.31, 2.9, 37.58], [3.84, 1.2, 36.78], [5.31, 2.9, 35.24], [3.84, 1.21, 34.34], [6.04, 0.78, 33.47], [3.84, 1.21, 31.89], [6.04, 0.8, 31.08], [5.33, 2.91, 30.2], [6.1, 0.81, 28.58], [5.28, 2.91, 27.73], [3.85, 1.21, 29.06], [-0.56, 2.05, 38.54], [-1.3, 4.17, 37.58], [7.51, 2.47, 36.78], [-1.3, 4.17, 35.24], [7.51, 2.48, 34.34], [-0.56, 2.05, 33.47], [7.51, 2.48, 31.89], [-0.58, 2.05, 31.12], [-1.31, 4.19, 30.27], [-0.59, 2.03, 28.68], [-1.4, 4.1, 27.82], [7.48, 2.45, 28.8], [-2.76, 8.41, 38.54], [1.64, 1.63, 37.58], [-4.97, 8.83, 36.78], [1.64, 1.63, 35.24], [-4.96, 8.84, 34.34], [-2.76, 8.41, 33.47], [-4.97, 8.83, 31.89], [-2.75, 8.43, 31.1], [1.59, 1.64, 30.22], [-2.76, 8.44, 28.63], [1.52, 1.63, 27.79], [-4.98, 8.85, 28.67], [0.17, 5.86, 38.54], [-0.56, 7.99, 37.58], [-2.03, 6.29, 36.78], [-0.56, 7.99, 35.24], [-2.03, 6.29, 34.34], [0.17, 5.87, 33.47], [-2.03, 6.29, 31.89], [0.18, 5.86, 31.09], [-0.55, 7.96, 30.25], [0.16, 5.87, 28.47], [-0.51, 8.1, 27.81], [-2.01, 6.32, 28.52], [3.84, 7.14, 38.54], [8.25, 0.36, 37.58], [1.64, 7.56, 36.78], [8.24, 0.36, 35.24], [1.64, 7.56, 34.34], [3.84, 7.14, 33.47], [1.64, 7.56, 31.89], [3.85, 7.12, 31.11], [8.25, 0.33, 30.2], [3.85, 7.12, 28.67], [8.28, 0.26, 27.77], [1.64, 7.52, 28.68]], "largest_force_eV_per_A": 0.064}, "notes_on_the_results": {"warnings": ["The joined cell has rearranged, moving an atom of Mg in Mg₄Nb₂O₉ by 1.8 Å and an atom of H in LaH₂ by 2.2 Å, and another search could end elsewhere.", "Alone, the slab of Mg₄Nb₂O₉ has rearranged, moving an atom of Mg by 1.6 Å, much as in the joined cell. Its bare levels are that slab's, and the work is measured against it."]}, "run_times": ["structure search with the learned potential PET-MAD and D3 (264 atoms): 1,054 s on 16 vCPUs (AMD EPYC).", "r²SCAN+rVV10 potentials and edges of a bulk crystal in our DFT code (30 atoms): 8 s on 16 vCPUs (AMD EPYC).", "HSE06 band edges of a bulk crystal in our DFT code (30 atoms): 11 s on 60 vCPUs (AMD EPYC).", "r²SCAN+rVV10 relaxation of a slab in our DFT code, 3 runs (84 to 264 atoms): 29 to 1,665 s each on 16 vCPUs (AMD EPYC, Intel Xeon).", "r²SCAN+rVV10 single point of a slab in our DFT code (264 atoms): 375 s on 60 vCPUs (Intel Xeon).", "r²SCAN+rVV10 single point of a slab in our DFT code, 2 runs (84 to 180 atoms): 21 to 200 s each on 16 vCPUs (AMD EPYC)."]}